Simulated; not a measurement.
{"property": "nucleation of a metal on a surface: a small cluster, flat against heaped", "metal": "Mn", "atoms": 3, "substrate": "bare monoclinic HfO₂(-111)", "series": ["Mn clusters on bare monoclinic HfO₂(-111), by the number of atoms", "Clusters of 3 atoms on bare monoclinic HfO₂(-111), by the metal", "Clusters of 3 Mn atoms, by the substrate"], "slab": "The slab was cut from the bulk crystal, with 3 trilayers, of which the lowest is held. Its back is bare and relaxed. Its cell has 108 atoms.", "method": "Plane-wave PAW DFT, with a dipole correction, a 2×2 k-mesh and 0.03 eV of Gaussian smearing, from which the energies are extrapolated to none. r²SCAN+rVV10 (cutoff 570 eV) chose the structures. PBEsol (510 eV) and rev-vdW-DF2 (510 eV) relaxed those again wherever they give a value, with no wider search. All are on r²SCAN+rVV10's lattice. In the DFT code each final energy had a search for lower electronic states with collinear spins, which doesn't try every magnetic order. There is no spin–orbit, zero-point or thermal term, and no vibrations were calculated. The free atom is in each method's lowest state, which needn't be the real atom's.", "search": "The learned potentials PET-MAD-S v1.6.0 and PET-OMat-S v1.0.0 (with D3) and a third one relaxed 390 random, grown and altered starts, and any that split or came within 4.3 Å of its periodic image was dropped. r²SCAN+rVV10 at 450 eV on a 1×1 k-mesh shifted off Γ began to relax 20 of their low structures, and went on with 9, of which 3 had the full settings. A potential also chose some of the relaxations' steps, but every structure here ends on DFT's own forces (at most 0.06 eV/Å, or 0.08 in the other relaxed methods).", "definitions": "A cluster is heaped if an atom sits on top of others, or stands over 1.2 Å above one and clearly further from the slab, so an upright one counts. Any other is called flat, and can be tilted, puckered or even three-dimensional. Either may be a saddle. One under which a bond of the slab has parted counts apart, as reacted. Reactions, alloying and defects weren't searched for. But for their difference, the energies are of the lower of flat and heaped, and a positive binding is a gain.", "known_errors": "This method missed our own marks against measurements. In r²SCAN+rVV10, dimers' binding on metals had a median error of 47% (0.09 eV; always guessing the measured median gives 34%), too strong in 6 of 14, with the right sign in 10 of 11 changes over 0.1 eV. Lone atoms' binding, nearly all on metals, had a median error of 26% (0.53 eV; always guessing the measured median gives 15%), too strong in 21 of 26, with the right sign in 48 of 62 changes over 0.1 eV. Whether the flat cluster of six is the lower gave the observed wetting in 50 of 59 pairs, and wrongly said 'wets' in 9 and 'does not wet' in 0, while guessing that metals alone are wetted gets 50. No nitride, silica or passivated face was among these. A search of twice the effort from another seed, on 25 random pairs of this sort, ended over 0.1 eV lower for 8 of 129 structures and as much higher for 1 (by at most 1.2 eV, or 11% of that one's binding against free atoms). It found 6 forms that the first hadn't, and missed 3. With a denser mesh (and a metal one layer thicker) or a wider sheet, the binding per atom of 12 clusters of four against free atoms moved by at most 0.09 eV (2%). Heaped less flat moved by at most 0.11 eV (10% of its mean size), but for one case whose new search missed the lowest heap, by 2.0 eV.", "doubts": ["Some of these results are doubtful; see the notes after them."], "energies_eV": {"heaped less flat, for the whole cluster (positive if flat is lower)": {"r²SCAN+rVV10": 0.73, "PBEsol": 0.53, "rev-vdW-DF2": 0.29}, "binding per atom, against lone adatoms": {"r²SCAN+rVV10": 0.42, "PBEsol": 0.66, "rev-vdW-DF2": 0.47}, "binding of the last atom, against a lone adatom": {"r²SCAN+rVV10": 0.66, "PBEsol": 1.1, "rev-vdW-DF2": 0.68}, "binding per atom, against free atoms": {"r²SCAN+rVV10": 1.94, "PBEsol": 2.19, "rev-vdW-DF2": 1.77}}, "agreement_on_the_sign": {"heaped less flat, for the whole cluster (positive if flat is lower)": "all 3 methods agree", "binding per atom, against lone adatoms": "all 3 methods agree"}, "structures_in_r²SCAN+rVV10": {"surface_cell_ang": [[11.87, 0.0], [-4.94, 11.03]], "flat": {"shape": "planar", "raised_atoms": 0, "distances_between_neighbours_ang": [2.55, 2.57], "each_atom's_nearest_in_the_slab_ang": ["O 1.96", "O 1.96", "O 2.15"], "heights_over_the_clean_slab's_highest_atom_but_H_ang": [1.05, 1.15, 1.16], "largest_move_of_a_slab_atom_but_H_ang": 0.46, "bader_charge_e": 0.93, "atoms'_Hirshfeld_moments_muB": [4.6, 4.8, -4.6], "moment_of_the_cell_muB": 5.0, "highest_filled_and_lowest_empty_level_on_the_mesh_from_the_vacuum_eV": [-3.94, -2.99], "binding_within_the_cluster_lifted_off_and_frozen_eV": 1.33, "binding_of_that_frozen_cluster_to_the_slab_eV": 4.49, "distance_to_its_periodic_image_ang": 7.8, "atoms_from_its_middle_ang": ["Mn -1.99 -1.08 -0.07", "Mn 2.24 0.27 0.03", "Mn -0.25 0.81 0.04"], "nearest_slab_atoms_ang": ["O -3.45 -1.93 -1.08", "O 2.86 1.75 -1.10", "O 0.33 0.65 -2.03", "O 2.74 -0.77 -2.03", "O -0.64 -2.95 -1.52", "Hf -1.80 1.15 -2.39", "O -1.43 -0.90 -3.01", "Hf 1.19 2.67 -2.01", "Hf -2.38 -2.85 -2.67", "O -3.78 0.57 -2.15", "Hf 3.88 0.90 -2.65", "Hf 0.62 -1.40 -2.17"]}, "heaped": {"shape": "planar", "raised_atoms": 1, "distances_between_neighbours_ang": [2.49, 2.57, 2.83], "each_atom's_nearest_in_the_slab_ang": ["O 1.97", "O 2.03", "O 4.37"], "heights_over_the_clean_slab's_highest_atom_but_H_ang": [1.15, 1.02, 3.16], "largest_move_of_a_slab_atom_but_H_ang": 0.35, "bader_charge_e": 0.62, "atoms'_Hirshfeld_moments_muB": [4.3, 3.9, -4.9], "moment_of_the_cell_muB": 3.0, "highest_filled_and_lowest_empty_level_on_the_mesh_from_the_vacuum_eV": [-3.42, -2.6], "binding_within_the_cluster_lifted_off_and_frozen_eV": 1.83, "binding_of_that_frozen_cluster_to_the_slab_eV": 3.26, "distance_to_its_periodic_image_ang": 9.4, "atoms_from_its_middle_ang": ["Mn -0.16 1.46 -0.62", "Mn 0.35 -1.32 -0.76", "Mn -0.18 -0.15 1.38"], "nearest_slab_atoms_ang": ["O 0.70 2.83 -1.76", "O -0.14 -1.85 -2.65", "O -1.93 2.00 -2.28", "Hf 1.86 -1.31 -3.14", "O 0.59 0.50 -3.25", "Hf -1.40 -0.11 -2.90", "O 0.09 -4.39 -1.77", "Hf -0.78 3.88 -2.74", "O -2.58 -1.71 -2.26"]}}, "lone_adatom": {"binding_against_the_free_atom_eV": {"r²SCAN+rVV10": 1.52, "PBEsol": 1.54, "rev-vdW-DF2": 1.29}, "in_r²SCAN+rVV10": {"each_atom's_nearest_in_the_slab_ang": ["O 2.00"], "heights_over_the_clean_slab's_highest_atom_but_H_ang": [1.14], "largest_move_of_a_slab_atom_but_H_ang": 0.25, "bader_charge_e": 0.32, "atoms'_Hirshfeld_moments_muB": [5.0], "moment_of_the_cell_muB": 5.0, "highest_filled_and_lowest_empty_level_on_the_mesh_from_the_vacuum_eV": [-4.29, -2.48]}}, "free_atom's_unpaired_electrons": {"r²SCAN+rVV10": 5.0, "PBEsol": 5.0, "rev-vdW-DF2": 5.0, "HSE06+D3(BJ)": 5.0}, "clean_slab_in_r²SCAN+rVV10": {"band_edges_from_the_vacuum_on_a_2x2_mesh_through_Gamma_eV": [-6.84, -2.35]}, "other_runs": "Those of the lone adatom, the clean slab and the other references are in this pair's record of two atoms, and each smaller cluster's in its own.", "notes_on_the_results": {"doubts": ["With 1 Mn a reacted structure lies lower in r²SCAN+rVV10, so the intact ones that the energies use are only metastable."]}, "run_times": ["relaxations with a learned potential, and not DFT, 4 runs (111 atoms): 1 to 10 s each on one shared H100.", "search for a cluster's structures on the learned potential PET-MAD-S v1.6.0 (111 atoms): 736 s on 8 vCPUs (AMD EPYC).", "search for a cluster's structures on the learned potential PET-OMat-S v1.0.0 (111 atoms): 581 s on 8 vCPUs (AMD EPYC).", "r²SCAN+rVV10 points of a first look at a cluster, in the DFT code, 6 runs (111 atoms): 358 to 787 s each on 8 vCPUs (AMD EPYC, AMD EPYC 9755).", "r²SCAN+rVV10 points of a first look at a cluster (first steps chosen on PET-MAD-S v1.6.0, corrected to them), in the DFT code, 5 runs (111 atoms): 504 to 1,510 s each on 8 vCPUs (AMD EPYC, Intel Xeon).", "r²SCAN+rVV10 points of a first look at a cluster (first steps chosen on PET-OMat-S v1.0.0, corrected to them), in the DFT code, 9 runs (111 atoms): 406 to 2,496 s each on 8 vCPUs (AMD EPYC, AMD EPYC 9755, Intel Xeon).", "r²SCAN+rVV10 points that relax a cluster (first steps chosen on PET-OMat-S v1.0.0, corrected to them), in the DFT code, 7 runs (111 atoms): 861 to 3,326 s each on 8 vCPUs (AMD EPYC, AMD EPYC 9755, Intel Xeon).", "r²SCAN+rVV10 points that relax a cluster, in the DFT code, 2 runs (111 atoms): 1,559 to 1,666 s each on 8 vCPUs (Intel Xeon).", "r²SCAN+rVV10 points that relax a cluster, with the search for lower states (first steps chosen on PET-OMat-S v1.0.0, corrected to them), in the DFT code, 2 runs (111 atoms): 2,018 to 3,849 s each on 16 vCPUs (Intel Xeon, Intel Xeon 6975P-C).", "r²SCAN+rVV10 points that relax a cluster, with the search for lower states, in the DFT code (111 atoms): 1,651 s on 16 vCPUs (AMD EPYC).", "PBEsol points that relax a cluster, with the search for lower states (first steps chosen on PET-OMat-S v1.0.0, corrected to them), in the DFT code, 2 runs (111 atoms): 1,538 to 5,710 s each on 16 vCPUs (AMD EPYC, Intel Xeon).", "rev-vdW-DF2 points that relax a cluster, with the search for lower states (first steps chosen on PET-OMat-S v1.0.0, corrected to them), in the DFT code, 2 runs (111 atoms): 778 to 2,255 s each on 16 vCPUs (AMD EPYC 9R45, Intel Xeon).", "r²SCAN+rVV10 single points of a cluster lifted off its slab, with the search for lower states, in the DFT code, 2 runs (3 atoms): 435 to 595 s each on 8 vCPUs (AMD EPYC 9755, Intel Xeon)."]}